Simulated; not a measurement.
{"material": "F-43m TiCoSb(110) on Pnma LaYO₃(100)", "family": "junctions of semiconductors and insulators", "design": {"substrate": "LaYO3", "film": "TiCoSb", "fit": 1}, "method": "One abrupt interface between two stoichiometric slabs in vacuum, at 0 K, with the film strained to the substrate. Each crystal was relaxed beforehand in r²SCAN+rVV10 in VASP. The learned potential PET-MAD ranked its faces and endings, and with D3 chose the arrangement, and but for a ferromagnet set the film's thinning and inner displacements and each slab's far face, which DFT holds as they are. r²SCAN+rVV10 in our DFT code (PAW, 480 eV, dipole correction) relaxed up to 6 Å on each side of the interface, and the same atoms of each slab alone, for up to three pairs of endings. The values are those of the pair with the highest work of separation less what its two cuts cost in the potential. Band edges are those of the unstrained bulk crystals in HSE06, plus any spin–orbit shift from r²SCAN in VASP, lined up by the atoms' potentials in each slab's middle, and followed to the interface along any field there.", "check_against_measurements": {"summary": "The valence offsets were compared with published measurements on 103 pairs, whatever face was measured, and the conduction offsets on 40, many of them derived from measured gaps. They were 0.91 and 0.93 eV off (root mean square). Half of the valence offsets were within 0.38 eV, but 19 missed by over 1 eV, and the worst by 3.9 eV. Sorted afterwards, those with a face that is said to be made neutral by a partly filled plane, or with a warning of a field, did no better than predicting no change, and those with a gap of over 6 eV were about 1.2 eV off. The work and the dipole are unchecked. About a fifth of the library was added after this comparison: most of its magnets, ordered alloys and semimetals, every crystal of over 24 atoms, and those with Pr, Nd or a noble gas.", "properties": {"valence offset": {"bar": "missed, with a mean error in a change of 0.92 eV, against a bar of 0.35 and 1.76 for predicting no change", "least_change_taken_as_resolved": "0.95 eV"}, "conduction offset": {"bar": "missed, with a mean error in a change of 0.70 eV, against a bar of 0.35 and 1.42 for predicting no change", "least_change_taken_as_resolved": "0.95 eV"}}}, "known_limit": "Our DFT code often warns that a k-mesh, which is shifted off Γ, lacks the crystal's symmetry. For 107 bulk crystals with that warning, the HSE06 gaps were within 0.1 eV of VASP's. Its effect on the slabs is untested.", "warnings": ["Nothing tests whether the two crystals would react, or whether this interface could be grown. Other faces, endings or oxygen contents can give very different values."], "caution": "Some of these results are doubtful; see the notes after them.", "substrate": {"formula": "LaYO3", "space_group": "Pnma", "lattice_lengths_A": [6.075, 8.487, 5.868], "face": "(100)", "cells_in_the_ending": 1, "outer_planes_before_relaxing": "O₂, LaO at 0.8 Å, Y₂ at 1.2 Å, LaO at 1.5 Å", "hse06_gap_eV": 6.36, "spin_orbit_coupling_included": true, "bare_ionisation_energy_eV": 6.52, "bare_electron_affinity_eV": 0.17}, "film": {"formula": "TiCoSb", "space_group": "F-43m", "lattice_lengths_A": [5.84, 5.84, 5.84], "face": "(110)", "cells_in_the_ending": 1, "outer_planes_before_relaxing": "TiCoSb, TiCoSb at 2.1 Å", "hse06_gap_eV": 1.4, "spin_orbit_coupling_included": true, "bare_ionisation_energy_eV": 4.9, "bare_electron_affinity_eV": 3.5}, "fit": "2 cells of TiCoSb(110) on 1 of LaYO₃(100), with [001] along [001], in 49.8 Å² and 126 atoms; the film is strained by +2.8% and +0.5% in the plane and −1.2% along its normal", "values": {"valence_offset_eV": 3.12, "conduction_offset_eV": -1.84, "work_of_separation_J_per_m2": 2.15, "shortest_distance_across_A": 1.88, "interface_dipole_eV": 1.5, "alignment": "straddling (type I), with the lower conduction edge in TiCoSb and the higher valence edge in TiCoSb"}, "standard_errors": {}, "definitions": {"valence_offset_eV": "The film's valence edge less the substrate's.", "conduction_offset_eV": "The film's conduction edge less the substrate's.", "work_of_separation_J_per_m2": "The energy to part the interface into two relaxed slabs, with the film still strained.", "shortest_distance_across_A": "The shortest distance between an atom of the substrate and one of the film.", "interface_dipole_eV": "How far joining raises the film's levels against the substrate's, from where a common vacuum level puts them."}, "search": ["the learned potential PET-MAD, with D3's dispersion, relaxed 32 placings, and has a work of separation of 2.30 J/m² for this one", "LaYO₃ ends, before relaxing and in one cell of its face, in O₂, LaO at 0.8 Å, Y₂ at 1.2 Å, LaO at 1.5 Å", "TiCoSb ends, before relaxing and in one cell of its face, in TiCoSb, TiCoSb at 2.1 Å"], "other_endings": [], "bonding": "shortest distance across 1.88 Å (Ti–O, the film's atom first); contacts within 1.17 times their covalent radii and 0.7 Å of both atoms' shortest: Ti–O 4.0 per nm² at 1.88 Å, Co–La 4.0 per nm² at 2.83–3.54 Å, Sb–Y 4.0 per nm² at 3.13 Å", "structure": {"cell_A": [[5.868, 0.0, 0.0], [0.0, 8.487, 0.0], [0.0, 0.0, 53.76]], "symbols": "O O O La Y Y La O O O O O O La Y Y La O O O O O O La Y Y La O O O O O O La Y Y La O O O O O O La Y Y La O O O O O O La Y Y La O O O Ti Co Sb Ti Co Sb Ti Co Sb Ti Co Sb Ti Co Sb Ti Co Sb Ti Co Sb Ti Co Sb Ti Co Sb Ti Co Sb Ti Co Sb Ti Co Sb Ti Co Sb Ti Co Sb Ti Co Sb Ti Co Sb Ti Co Sb Ti Co Sb Ti Co Sb Ti Co Sb Ti Co Sb Ti Co Sb", "substrate_atoms": 60, "positions_from_the_learned_potential_A": [[5.12, 4.11, 7.18], [5.12, 0.13, 7.18], [2.28, 2.12, 7.65], [5.82, 6.36, 7.83], [3.1, 0.1, 8.04], [3.1, 4.14, 8.04], [0.06, 2.12, 8.14], [3.57, 6.36, 8.25], [1.27, 4.88, 9.21], [1.27, 7.86, 9.2], [4.01, 3.69, 9.91], [4.01, 0.55, 9.91], [0.77, 2.12, 10.59], [2.8, 6.37, 10.68], [0.03, 0.01, 11.0], [0.03, 4.23, 11.0], [3.02, 2.12, 11.36], [5.15, 6.37, 11.3], [1.81, 4.83, 12.2], [1.81, 7.9, 12.2], [4.74, 3.66, 12.88], [4.74, 0.59, 12.88], [2.17, 2.12, 13.7], [0.09, 6.37, 13.76], [2.93, 0.0, 14.06], [2.93, 4.24, 14.06], [5.77, 2.12, 14.36], [3.7, 6.37, 14.42], [1.13, 4.83, 15.24], [1.13, 7.9, 15.24], [4.06, 3.66, 15.92], [4.06, 0.59, 15.92], [0.76, 2.12, 16.73], [2.84, 6.37, 16.8], [0.0, 0.0, 17.1], [0.0, 4.24, 17.1], [3.03, 2.12, 17.4], [5.1, 6.37, 17.46], [1.81, 4.83, 18.28], [1.81, 7.9, 18.28], [4.74, 3.66, 18.96], [4.74, 0.59, 18.96], [2.17, 2.12, 19.79], [0.07, 6.37, 19.87], [2.93, 0.0, 20.11], [2.93, 4.24, 20.11], [5.76, 2.12, 20.42], [3.64, 6.37, 20.48], [1.15, 4.83, 21.32], [1.14, 7.93, 21.31], [4.04, 3.68, 22.02], [4.06, 0.59, 22.0], [0.65, 2.13, 22.78], [2.89, 6.35, 22.84], [5.85, 8.43, 23.11], [5.85, 4.3, 23.11], [2.89, 2.12, 23.41], [5.12, 6.37, 23.05], [1.97, 4.47, 24.18], [1.97, 8.25, 24.17], [1.9, 4.25, 46.26], [3.38, 6.37, 46.24], [4.84, 4.24, 46.58], [4.74, 6.37, 44.45], [0.43, 4.24, 44.39], [1.8, 6.37, 44.34], [1.82, 4.24, 42.33], [3.31, 6.36, 42.33], [4.74, 4.24, 42.37], [4.75, 6.37, 40.32], [0.37, 4.24, 40.32], [1.8, 6.36, 40.32], [1.82, 4.24, 38.28], [3.3, 6.36, 38.28], [4.74, 4.24, 38.28], [4.75, 6.37, 36.24], [0.37, 4.24, 36.24], [1.8, 6.36, 36.24], [1.82, 4.24, 34.2], [3.3, 6.36, 34.2], [4.74, 4.24, 34.2], [4.75, 6.37, 32.16], [0.37, 4.24, 32.16], [1.8, 6.36, 32.16], [1.82, 4.24, 30.13], [3.31, 6.37, 30.16], [4.74, 4.24, 30.13], [4.76, 6.37, 28.1], [0.41, 4.23, 28.15], [1.79, 6.36, 28.13], [2.03, 4.29, 26.02], [3.46, 6.37, 26.32], [4.86, 4.2, 26.06], [1.9, 0.0, 46.26], [3.38, 2.12, 46.24], [4.84, 8.49, 46.58], [4.74, 2.12, 44.45], [0.43, 0.0, 44.39], [1.8, 2.12, 44.34], [1.82, 0.0, 42.33], [3.31, 2.12, 42.33], [4.74, 8.49, 42.37], [4.75, 2.12, 40.32], [0.37, 8.49, 40.32], [1.8, 2.12, 40.32], [1.82, 8.49, 38.28], [3.3, 2.12, 38.28], [4.74, 8.49, 38.28], [4.75, 2.12, 36.24], [0.37, 8.49, 36.24], [1.8, 2.12, 36.24], [1.82, 8.49, 34.2], [3.3, 2.12, 34.2], [4.74, 8.49, 34.2], [4.75, 2.12, 32.16], [0.37, 8.49, 32.16], [1.8, 2.12, 32.16], [1.82, 0.01, 30.13], [3.32, 2.12, 30.15], [4.74, 8.49, 30.13], [4.77, 2.12, 28.11], [0.41, 0.01, 28.15], [1.8, 2.12, 28.09], [2.03, 8.43, 26.02], [3.35, 2.12, 26.17], [4.86, 0.04, 26.06]], "relaxed_positions_A": [[5.12, 4.11, 7.18], [5.12, 0.13, 7.18], [2.28, 2.12, 7.65], [5.82, 6.36, 7.83], [3.1, 0.1, 8.04], [3.1, 4.14, 8.04], [0.06, 2.12, 8.14], [3.57, 6.36, 8.25], [1.27, 4.88, 9.21], [1.27, 7.86, 9.2], [4.01, 3.69, 9.91], [4.01, 0.55, 9.91], [0.77, 2.12, 10.59], [2.8, 6.37, 10.68], [0.03, 0.01, 11.0], [0.03, 4.23, 11.0], [3.02, 2.12, 11.36], [5.15, 6.37, 11.3], [1.81, 4.83, 12.2], [1.81, 7.9, 12.2], [4.74, 3.66, 12.88], [4.74, 0.59, 12.88], [2.17, 2.12, 13.7], [0.09, 6.37, 13.76], [2.93, 0.0, 14.06], [2.93, 4.24, 14.06], [5.77, 2.12, 14.36], [3.7, 6.37, 14.42], [1.13, 4.83, 15.24], [1.13, 7.9, 15.24], [4.06, 3.66, 15.92], [4.06, 0.59, 15.92], [0.76, 2.12, 16.73], [2.84, 6.37, 16.8], [0.0, 0.0, 17.1], [0.0, 4.24, 17.1], [3.03, 2.12, 17.4], [5.1, 6.37, 17.46], [1.81, 4.83, 18.28], [1.81, 7.9, 18.28], [4.74, 3.66, 18.96], [4.74, 0.59, 18.96], [2.18, 2.12, 19.79], [0.06, 6.37, 19.89], [2.93, 0.01, 20.11], [2.93, 4.24, 20.11], [5.77, 2.12, 20.44], [3.63, 6.37, 20.46], [1.14, 4.79, 21.3], [1.14, 7.94, 21.29], [4.05, 3.68, 22.01], [4.06, 0.57, 22.01], [0.65, 2.12, 22.78], [2.92, 6.36, 22.83], [5.88, 8.43, 23.12], [5.88, 4.3, 23.12], [2.88, 2.12, 23.41], [5.15, 6.37, 23.0], [1.98, 4.51, 24.2], [1.98, 8.22, 24.2], [1.9, 4.25, 46.3], [3.39, 6.37, 46.28], [4.84, 4.24, 46.62], [4.74, 6.37, 44.5], [0.43, 4.24, 44.43], [1.81, 6.37, 44.38], [1.82, 4.24, 42.38], [3.31, 6.36, 42.37], [4.75, 4.24, 42.42], [4.75, 6.37, 40.37], [0.37, 4.24, 40.37], [1.81, 6.36, 40.37], [1.82, 4.24, 38.33], [3.31, 6.36, 38.33], [4.74, 4.24, 38.33], [4.75, 6.37, 36.29], [0.37, 4.24, 36.29], [1.81, 6.36, 36.29], [1.82, 4.24, 34.25], [3.31, 6.36, 34.25], [4.74, 4.24, 34.25], [4.75, 6.37, 32.21], [0.37, 4.24, 32.21], [1.81, 6.36, 32.21], [1.83, 4.24, 30.16], [3.3, 6.37, 30.18], [4.74, 4.25, 30.17], [4.73, 6.37, 28.13], [0.41, 4.23, 28.17], [1.77, 6.36, 28.16], [2.04, 4.29, 26.07], [3.43, 6.36, 26.33], [4.87, 4.21, 26.08], [1.9, 0.0, 46.3], [3.39, 2.12, 46.28], [4.84, 8.49, 46.62], [4.74, 2.12, 44.5], [0.43, 0.0, 44.43], [1.81, 2.12, 44.38], [1.82, 0.0, 42.38], [3.31, 2.12, 42.37], [4.75, 8.49, 42.42], [4.75, 2.12, 40.37], [0.37, 8.49, 40.37], [1.81, 2.12, 40.37], [1.82, 8.49, 38.33], [3.31, 2.12, 38.33], [4.74, 8.49, 38.33], [4.75, 2.12, 36.29], [0.37, 8.49, 36.29], [1.81, 2.12, 36.29], [1.82, 8.49, 34.25], [3.31, 2.12, 34.25], [4.74, 8.49, 34.25], [4.75, 2.12, 32.21], [0.37, 8.49, 32.21], [1.81, 2.12, 32.21], [1.83, 0.0, 30.16], [3.31, 2.12, 30.16], [4.74, 8.48, 30.17], [4.77, 2.12, 28.14], [0.41, 0.01, 28.17], [1.79, 2.12, 28.12], [2.04, 8.44, 26.07], [3.36, 2.12, 26.2], [4.87, 0.03, 26.08]], "largest_force_eV_per_A": 0.014}, "notes_on_the_results": {"warnings": ["Alone, the slab of TiCoSb has states deep in its gap, as a face that isn't fully reconstructed does. Its bare levels, the dipole and the work may therefore be far from a real surface's."]}, "run_times": ["structure search with the learned potential PET-MAD and D3 (126 atoms): 224 s on 16 vCPUs (AMD EPYC).", "r²SCAN+rVV10 potentials and edges of a bulk crystal in our DFT code, 2 runs (3 to 20 atoms): 8 to 10 s each on 16 vCPUs (AMD EPYC, Intel Xeon).", "HSE06 band edges of a bulk crystal in our DFT code (20 atoms): 29 s on 60 vCPUs (AMD EPYC).", "HSE06 band edges of a bulk crystal in our DFT code (3 atoms): 9 s on 16 vCPUs (AMD EPYC).", "r²SCAN+rVV10 relaxation of a slab in our DFT code, 3 runs (60 to 126 atoms): 109 to 473 s each on 16 vCPUs (AMD EPYC, Intel Xeon).", "r²SCAN+rVV10 single point of a slab in our DFT code, 3 runs (60 to 126 atoms): 30 to 245 s each on 16 vCPUs (AMD EPYC)."]}